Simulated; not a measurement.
{"series": "Wet etching by HF₂⁻ with NH₄⁺, with 3 further water molecules: Si(OH)₂R–NHSiH₃", "what_changes": "the group R on the centre", "about": "These values are gathered from the members' own records, and the series may have further members that aren't given here. A pair of members is compared in the methods that have both. The methods disagree on it if two put it in opposite orders, each by more than any stated margin, and it's otherwise too close to tell if one is within that margin. Signs are counted likewise. A percentage is null where the mean size is within the margin. Agreement between methods doesn't show that they're right.", "quantities": [{"quantity": "the free-energy barrier at 25 °C, in kJ/mol, as the largest rise from the separate reactants, their complex or an intermediate", "methods_and_checks": ["Each cluster is a free molecule, whose name gives the bond that breaks after a dash, or as atoms 1 and 2 of its SMILES, and one step's rate isn't a film's etch rate. The functionals' values are def2-TZVPD single points by PySCF 2.15.1, in SMD water unless another continuum is named, on B3LYP-D4's structures, which a learned potential proposed, and with B3LYP-D4's vibrations. Any CCSD(T) is Psi4 1.11's DLPNO, with MP2's correction to the basis limit and ωB97M-V's solvation. The separate reactants are the cluster alone, and the etchant with its waters, each at 1 mol/L but for water, which is pure. Every method's barrier is along the path whose top is the lowest found by ωB97M-V, though it may start from a minimum beside that path, and every method's highest free energy is on that same path, which needn't be the lowest by the other methods. These calculations missed their check against measurements. ωB97M-V's barriers are 13 kJ/mol (17%) off on average for molecules in water, and order 49 of 53 clearly different pairs rightly, but its differences are about as far off as the measured ones are large. Against films' etch rates it's 27 kJ/mol (30%) off for Si, Ge and their compounds, and 44 (54%) too low for metals' oxides. It orders only 24 of 35 clear pairs of films rightly, and wrongly makes nitride faster than silica in dilute HF, and Ge slower than Si in H₂O₂.", "The etchant's parts start together, and the cost of bringing them together from a dilute bath is left out."], "members": [{"member": "SiH(OH)₂–NHSiH₃", "note": "Associative. Its zero leaves out the coming together of HF₂⁻ and NH₄⁺ from a dilute bath, whose free energy is +11 kJ/mol by ωB97M-V at 1 mol/L, from three waters round each.", "ωB97M-V": 48.5, "PBE0-D3(BJ)": 44.0, "r²SCAN-D4": 38.9, "LC-ωPBE-D3(BJ)": 46.9, "ωB97M-V in C-PCM": 57.3}, {"member": "Si(CH₃)(OH)₂–NHSiH₃", "note": "Associative. Its zero leaves out the coming together of HF₂⁻ and NH₄⁺ from a dilute bath, whose free energy is +11 kJ/mol by ωB97M-V at 1 mol/L, from three waters round each.", "ωB97M-V": 61.2, "PBE0-D3(BJ)": 61.0, "r²SCAN-D4": 54.0, "LC-ωPBE-D3(BJ)": 60.8, "ωB97M-V in C-PCM": 70.2}, {"member": "Si(CH₂SiH₃)(OH)₂–NHSiH₃", "note": "Associative. Its zero leaves out the coming together of HF₂⁻ and NH₄⁺ from a dilute bath, whose free energy is +11 kJ/mol by ωB97M-V at 1 mol/L, from three waters round each.", "ωB97M-V": 57.6, "PBE0-D3(BJ)": 62.3, "r²SCAN-D4": 51.7, "LC-ωPBE-D3(BJ)": 60.5, "ωB97M-V in C-PCM": 68.5}, {"member": "SiCl(OH)₂–NHSiH₃", "note": "Associative. Its zero leaves out the coming together of HF₂⁻ and NH₄⁺ from a dilute bath, whose free energy is +11 kJ/mol by ωB97M-V at 1 mol/L, from three waters round each.", "ωB97M-V": 38.6, "PBE0-D3(BJ)": 44.0, "r²SCAN-D4": 35.7, "LC-ωPBE-D3(BJ)": 47.3, "ωB97M-V in C-PCM": 37.8}, {"member": "Si(OPO(OH)₂)(OH)₂–NHSiH₃", "note": "Associative. Its zero leaves out the coming together of HF₂⁻ and NH₄⁺ from a dilute bath, whose free energy is +11 kJ/mol by ωB97M-V at 1 mol/L, from three waters round each.", "ωB97M-V": 19.6, "PBE0-D3(BJ)": 21.9, "r²SCAN-D4": 18.1, "LC-ωPBE-D3(BJ)": 18.0, "ωB97M-V in C-PCM": 29.0}, {"member": "Si(OSi(OH)₃)(OH)₂–NHSiH₃", "note": "Associative. Its zero leaves out the coming together of HF₂⁻ and NH₄⁺ from a dilute bath, whose free energy is +11 kJ/mol by ωB97M-V at 1 mol/L, from three waters round each.", "ωB97M-V": 43.0, "PBE0-D3(BJ)": 40.9, "r²SCAN-D4": 31.2, "LC-ωPBE-D3(BJ)": 44.1, "ωB97M-V in C-PCM": 47.9}], "agreement": {"margin": 4.0, "all methods": {"on_each_member's_sign": {"agree": 6, "disagree": 0}, "on_each_pair's_order": {"agree": 11, "disagree": 1, "too_close_to_tell": 3}}, "PBE0-D3(BJ) against ωB97M-V": {"on_each_member's_sign": {"agree": 6, "disagree": 0}, "on_each_pair's_order": {"agree": 11, "disagree": 0, "too_close_to_tell": 4}, "mean_difference": 0.933, "mean_absolute_difference_as_percent_of_the_mean_size": 7.2, "mean_absolute_difference_in_changes_between_members_as_percent_of_their_mean_size": 26.8}, "r²SCAN-D4 against ωB97M-V": {"on_each_member's_sign": {"agree": 6, "disagree": 0}, "on_each_pair's_order": {"agree": 12, "disagree": 1, "too_close_to_tell": 2}, "mean_difference": -6.48, "mean_absolute_difference_as_percent_of_the_mean_size": 14.5, "mean_absolute_difference_in_changes_between_members_as_percent_of_their_mean_size": 27.0}, "LC-ωPBE-D3(BJ) against ωB97M-V": {"on_each_member's_sign": {"agree": 6, "disagree": 0}, "on_each_pair's_order": {"agree": 11, "disagree": 0, "too_close_to_tell": 4}, "mean_difference": 1.52, "mean_absolute_difference_as_percent_of_the_mean_size": 6.1, "mean_absolute_difference_in_changes_between_members_as_percent_of_their_mean_size": 24.6}, "ωB97M-V in C-PCM against ωB97M-V": {"on_each_member's_sign": {"agree": 6, "disagree": 0}, "on_each_pair's_order": {"agree": 14, "disagree": 0, "too_close_to_tell": 1}, "mean_difference": 7.03, "mean_absolute_difference_as_percent_of_the_mean_size": 16.3, "mean_absolute_difference_in_changes_between_members_as_percent_of_their_mean_size": 26.7}}}, {"quantity": "the path's highest free energy above the separate reactants at 25 °C, in kJ/mol", "methods_and_checks": ["Each cluster is a free molecule, whose name gives the bond that breaks after a dash, or as atoms 1 and 2 of its SMILES, and one step's rate isn't a film's etch rate. The functionals' values are def2-TZVPD single points by PySCF 2.15.1, in SMD water unless another continuum is named, on B3LYP-D4's structures, which a learned potential proposed, and with B3LYP-D4's vibrations. Any CCSD(T) is Psi4 1.11's DLPNO, with MP2's correction to the basis limit and ωB97M-V's solvation. The separate reactants are the cluster alone, and the etchant with its waters, each at 1 mol/L but for water, which is pure. Every method's barrier is along the path whose top is the lowest found by ωB97M-V, though it may start from a minimum beside that path, and every method's highest free energy is on that same path, which needn't be the lowest by the other methods. These calculations missed their check against measurements. ωB97M-V's barriers are 13 kJ/mol (17%) off on average for molecules in water, and order 49 of 53 clearly different pairs rightly, but its differences are about as far off as the measured ones are large. Against films' etch rates it's 27 kJ/mol (30%) off for Si, Ge and their compounds, and 44 (54%) too low for metals' oxides. It orders only 24 of 35 clear pairs of films rightly, and wrongly makes nitride faster than silica in dilute HF, and Ge slower than Si in H₂O₂.", "The etchant's parts start together, and the cost of bringing them together from a dilute bath is left out."], "members": [{"member": "SiH(OH)₂–NHSiH₃", "ωB97M-V": 48.5, "PBE0-D3(BJ)": 44.0, "r²SCAN-D4": 38.9, "LC-ωPBE-D3(BJ)": 46.9, "ωB97M-V in C-PCM": 57.3}, {"member": "Si(CH₃)(OH)₂–NHSiH₃", "ωB97M-V": 61.2, "PBE0-D3(BJ)": 61.0, "r²SCAN-D4": 54.0, "LC-ωPBE-D3(BJ)": 60.8, "ωB97M-V in C-PCM": 70.2}, {"member": "Si(CH₂SiH₃)(OH)₂–NHSiH₃", "ωB97M-V": 57.6, "PBE0-D3(BJ)": 62.3, "r²SCAN-D4": 51.7, "LC-ωPBE-D3(BJ)": 60.5, "ωB97M-V in C-PCM": 68.5}, {"member": "SiCl(OH)₂–NHSiH₃", "ωB97M-V": 38.6, "PBE0-D3(BJ)": 44.0, "r²SCAN-D4": 35.7, "LC-ωPBE-D3(BJ)": 47.3, "ωB97M-V in C-PCM": 37.8}, {"member": "Si(OPO(OH)₂)(OH)₂–NHSiH₃", "ωB97M-V": 19.6, "PBE0-D3(BJ)": 10.4, "r²SCAN-D4": 0.6, "LC-ωPBE-D3(BJ)": 15.9, "ωB97M-V in C-PCM": 29.0}, {"member": "Si(OSi(OH)₃)(OH)₂–NHSiH₃", "ωB97M-V": 43.0, "PBE0-D3(BJ)": 40.9, "r²SCAN-D4": 31.2, "LC-ωPBE-D3(BJ)": 44.1, "ωB97M-V in C-PCM": 47.9}], "agreement": {"margin": 4.0, "all methods": {"on_each_member's_sign": {"agree": 5, "disagree": 0, "too_close_to_tell": 1}, "on_each_pair's_order": {"agree": 11, "disagree": 1, "too_close_to_tell": 3}}, "PBE0-D3(BJ) against ωB97M-V": {"on_each_member's_sign": {"agree": 6, "disagree": 0}, "on_each_pair's_order": {"agree": 11, "disagree": 0, "too_close_to_tell": 4}, "mean_difference": -0.983, "mean_absolute_difference_as_percent_of_the_mean_size": 9.7, "mean_absolute_difference_in_changes_between_members_as_percent_of_their_mean_size": 37.9}, "r²SCAN-D4 against ωB97M-V": {"on_each_member's_sign": {"agree": 5, "disagree": 0, "too_close_to_tell": 1}, "on_each_pair's_order": {"agree": 12, "disagree": 1, "too_close_to_tell": 2}, "mean_difference": -9.4, "mean_absolute_difference_as_percent_of_the_mean_size": 21.0, "mean_absolute_difference_in_changes_between_members_as_percent_of_their_mean_size": 37.2}, "LC-ωPBE-D3(BJ) against ωB97M-V": {"on_each_member's_sign": {"agree": 6, "disagree": 0}, "on_each_pair's_order": {"agree": 11, "disagree": 0, "too_close_to_tell": 4}, "mean_difference": 1.17, "mean_absolute_difference_as_percent_of_the_mean_size": 6.9, "mean_absolute_difference_in_changes_between_members_as_percent_of_their_mean_size": 28.5}, "ωB97M-V in C-PCM against ωB97M-V": {"on_each_member's_sign": {"agree": 6, "disagree": 0}, "on_each_pair's_order": {"agree": 14, "disagree": 0, "too_close_to_tell": 1}, "mean_difference": 7.03, "mean_absolute_difference_as_percent_of_the_mean_size": 16.3, "mean_absolute_difference_in_changes_between_members_as_percent_of_their_mean_size": 26.7}}}]}